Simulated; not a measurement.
{"title": "Ordered monolayers of R–OH (R = dodecyl) on bare Co(0001)", "method": "Plane-wave PAW DFT in VASP 6.6.1, at 0 K with no vibrations. rev-vdW-DF2 relaxed the structures, and r²SCAN+rVV10, optB88-vdW and BEEF-vdW are single points on those. The three vdW-DFs use VASP's recommended PAW datasets at 500 eV, and r²SCAN+rVV10 harder ones at 600 eV. The single points have real-space projectors, a dipole correction and on a metal a finer mesh of k-points than the relaxations. Smearing is Gaussian, of 0.15 eV on a metal and otherwise 0.03, and energies are extrapolated to none. At each density, rigid molecules with extended chains were packed from random starts, the learned potential PET-MAD-S with D3 relaxed and varied the best of those, and DFT relaxed the lowest few. The free molecule is the lowest of up to four conformers, with its chain extended. The face is a ferromagnet, with collinear spins.", "known_errors": "This kind of calculation missed our marks against measured monolayers, each of which was compared at its measured density, or else at the one with the lowest energy per molecule. For 33 layers the change of work function was off by 0.5 to 0.6 eV (69 to 87%, by the functional), mostly too negative, which is about as poor as guessing one value. Only 8 of those were measured from a clean face, and there rev-vdW-DF2 was off by 0.4 eV (56%). The tilts of 22 were off by 23° (109%), mostly too large. The thicknesses of 13 were off by 18%, and the densities of 18 by 19%, both mostly too small. The energies are unchecked. A second, harder search of 55 random layers found a packing over 0.1 eV lower for 3 of them, by up to 0.3 eV (16%). It moved their changes of work function, which depend strongly on the packing, by about 0.14 eV (12%) on average, and by up to 1.6 eV. Finer k-points moved 16 layers' energies by at most 0.02 eV (0.3% on average). The layer is a perfect crystal with at most three molecules in its cell, on a flat face. So small a cell can space the heads unevenly, which overstates a layer's crowding. A real layer has disordered chains, domains and pinholes, and may rebuild the face, as thiolates do on Cu, Ag and Au by binding adatoms. The search started from the stated form of the head, with acidic protons free to move, so another form may be lower. No barrier to forming the layer, or to its falling apart, was calculated. The energies leave out the entropy that a gas loses on binding, and any solvent, so they don't by themselves say which density forms. ", "face": {"name": "bare Co(0001)", "made": "The slab was cut from the bulk crystal, with 4 atomic layers. The lowest 2 are held at the bulk's places. It keeps the lattice constants of r²SCAN+rVV10, and was relaxed again in each layer's own cell."}, "molecule": {"formula": "C₁₂H₂₆O", "smiles": "OCCCCCCCCCCCC", "R": "dodecyl"}, "equation": "R–OH → RO* + ½ H₂", "notation": "* marks what is on the face, and a negative energy is downhill from the clean face and the gas. A tilt is from the face's normal, and the thickness runs from the clean face's highest atom to each molecule's highest, both other than H, and is averaged over the cell's molecules. The change of work function is that of the vacuum level over the face, against that under the slab. The change of moment is the whole cell's spin less the clean slab's, and is uncertain by about 0.2 μB, a third of a thiolate's.", "layers": [{"molecules_per_nm²": 5.44, "area_per_molecule_Å²": 18.4, "molecules_in_the_cell": 2, "k_points": "5×10, and 4×7 in r²SCAN+rVV10", "energy_of_the_equation_per_molecule_eV": {"rev-vdW-DF2": -1.59, "r²SCAN+rVV10": -1.75, "optB88-vdW": -2.05, "BEEF-vdW": -1.01}, "energy_per_area_in_rev-vdW-DF2_eV_per_nm²": -8.7, "change_of_work_function_eV": {"rev-vdW-DF2": -2.11, "r²SCAN+rVV10": -2.16, "optB88-vdW": -2.05, "BEEF-vdW": -1.93}, "change_of_moment_per_molecule_μB": {"rev-vdW-DF2": 0.1, "r²SCAN+rVV10": 0.3, "optB88-vdW": 0.0, "BEEF-vdW": 0.1}, "work_function_of_the_clean_slab_eV": {"rev-vdW-DF2": 5.23, "r²SCAN+rVV10": 5.12, "optB88-vdW": 5.24, "BEEF-vdW": 5.14}, "tilt_of_each_tail_degrees": [23, 23], "thickness_Å": 15.6, "gauche_bonds_within_the_cell's_tails": 0, "each_molecule's_bonds_to_the_face_Å": ["O–Co 1.99, O–Co 1.99, O–Co 1.99", "O–Co 2.03, O–Co 2.04, O–Co 2.04"], "packings_relaxed_with_the_potential": 80, "DFT's_other_packings_above_it_eV_per_molecule": [0.03, 0.11]}, {"molecules_per_nm²": 4.76, "area_per_molecule_Å²": 21.0, "molecules_in_the_cell": 1, "k_points": "8×10, and 6×7 in r²SCAN+rVV10", "energy_of_the_equation_per_molecule_eV": {"rev-vdW-DF2": -1.73, "r²SCAN+rVV10": -1.95, "optB88-vdW": -2.18, "BEEF-vdW": -1.14}, "energy_per_area_in_rev-vdW-DF2_eV_per_nm²": -8.3, "change_of_work_function_eV": {"rev-vdW-DF2": -2.12, "r²SCAN+rVV10": -2.11, "optB88-vdW": -2.08, "BEEF-vdW": -1.95}, "change_of_moment_per_molecule_μB": {"rev-vdW-DF2": 0.1, "r²SCAN+rVV10": 0.4, "optB88-vdW": 0.1, "BEEF-vdW": 0.1}, "work_function_of_the_clean_slab_eV": {"rev-vdW-DF2": 5.23, "r²SCAN+rVV10": 5.12, "optB88-vdW": 5.24, "BEEF-vdW": 5.14}, "tilt_of_each_tail_degrees": [36], "thickness_Å": 13.8, "gauche_bonds_within_the_cell's_tails": 0, "each_molecule's_bonds_to_the_face_Å": ["O–Co 1.98, O–Co 1.99, O–Co 1.99"], "packings_relaxed_with_the_potential": 58, "DFT's_other_packings_above_it_eV_per_molecule": [0.09, 0.11]}, {"molecules_per_nm²": 3.81, "area_per_molecule_Å²": 26.3, "molecules_in_the_cell": 1, "k_points": "7×10, and 5×7 in r²SCAN+rVV10", "energy_of_the_equation_per_molecule_eV": {"rev-vdW-DF2": -1.72, "r²SCAN+rVV10": -1.81, "optB88-vdW": -2.14, "BEEF-vdW": -1.29}, "energy_per_area_in_rev-vdW-DF2_eV_per_nm²": -6.6, "change_of_work_function_eV": {"rev-vdW-DF2": -1.83, "r²SCAN+rVV10": -1.91, "optB88-vdW": -1.8, "BEEF-vdW": -1.69}, "change_of_moment_per_molecule_μB": {"rev-vdW-DF2": 0.0, "r²SCAN+rVV10": 0.4, "optB88-vdW": 0.0, "BEEF-vdW": 0.0}, "work_function_of_the_clean_slab_eV": {"rev-vdW-DF2": 5.22, "r²SCAN+rVV10": 5.12, "optB88-vdW": 5.23, "BEEF-vdW": 5.14}, "tilt_of_each_tail_degrees": [46], "thickness_Å": 12.3, "gauche_bonds_within_the_cell's_tails": 0, "each_molecule's_bonds_to_the_face_Å": ["O–Co 1.99, O–Co 1.99, O–Co 2.00"], "packings_relaxed_with_the_potential": 58, "DFT's_other_packings_above_it_eV_per_molecule": [0.02, 0.14]}], "between_the_densities": {"molecules_per_nm²_with_the_lowest_energy_per_molecule": {"rev-vdW-DF2": 4.76, "r²SCAN+rVV10": 4.76, "optB88-vdW": 4.76, "BEEF-vdW": 3.81}, "one_density_is_within_0.05_eV_of_the_lowest_in_every_method": false, "energy_of_each_added_molecule_eV": {"from 3.81 to 4.76 per nm²": {"rev-vdW-DF2": -1.8, "r²SCAN+rVV10": -2.5, "optB88-vdW": -2.4, "BEEF-vdW": -0.6}, "from 4.76 to 5.44 per nm²": {"rev-vdW-DF2": -0.6, "r²SCAN+rVV10": -0.3, "optB88-vdW": -1.1, "BEEF-vdW": -0.1}}, "note": "An added molecule's energy is a small difference between two layers, which magnifies their errors several times."}, "structure_of_one_layer": {"molecules_per_nm²": 4.76, "cell_Å": [[-4.927, 0.0, 0.0], [0.0, -4.267, 0.0], [0.0, 0.0, 42.0]], "atoms_Å": ["Co -3.69 -0.71 1.00 held", "Co -2.46 -1.42 3.00 held", "Co -3.70 -0.71 5.04", "Co -2.47 -1.40 6.93", "Co -1.23 -0.71 1.00 held", "Co 0.00 -1.42 3.00 held", "Co -1.22 -0.71 5.03", "Co -0.00 -1.43 6.99", "Co -2.46 -2.84 1.00 held", "Co -1.23 -3.56 3.00 held", "Co -2.46 -2.86 5.04", "Co -1.28 -3.59 7.03", "Co 0.00 -2.84 1.00 held", "Co -3.69 -3.56 3.00 held", "Co -0.00 -2.85 5.04", "Co -3.65 -3.58 7.03", "O -0.00 -2.85 8.37", "C 0.04 -2.68 9.79", "C -1.30 -2.24 10.35", "C -1.19 -1.82 11.82", "C -2.52 -1.42 12.45", "C -2.37 -0.91 13.88", "C -3.70 -0.54 14.54", "C -3.53 0.01 15.96", "C -4.85 0.37 16.63", "C -4.67 0.94 18.04", "C -5.98 1.30 18.74", "C -5.79 1.87 20.14", "C -7.10 2.24 20.83", "H 0.82 -1.92 10.01", "H 0.36 -3.64 10.25", "H -2.03 -3.06 10.22", "H -1.67 -1.39 9.74", "H -0.48 -0.98 11.90", "H -0.75 -2.65 12.41", "H -2.99 -0.63 11.83", "H -3.22 -2.28 12.43", "H -1.70 -0.03 13.89", "H -1.87 -1.68 14.49", "H -4.36 -1.42 14.56", "H -4.22 0.22 13.91", "H -3.00 -0.73 16.58", "H -2.88 0.91 15.93", "H -5.40 1.10 16.01", "H -5.50 -0.53 16.68", "H -4.03 1.85 17.99", "H -4.11 0.22 18.66", "H -6.63 0.40 18.79", "H -6.54 2.03 18.12", "H -5.24 1.14 20.76", "H -5.14 2.76 20.07", "H -7.66 2.97 20.23", "H -6.92 2.69 21.82", "H -7.74 1.36 20.96"]}, "run_times": ["rev-vdW-DF2 relaxation of a molecule in VASP, with the learned potential PET-MAD-S choosing the steps, 2 runs (39 atoms): 307 to 348 s each on 32 vCPUs (AMD EPYC).", "single points of a molecule in VASP, in rev-vdW-DF2, optB88-vdW, BEEF-vdW (39 atoms): 486 s on 32 vCPUs (AMD EPYC).", "single points of a molecule in VASP, in r²SCAN+rVV10 (39 atoms): 448 s on 32 vCPUs (AMD EPYC).", "rev-vdW-DF2 relaxation of a molecule in VASP, with the learned potential PET-MAD-S choosing the steps (2 atoms): 160 s on 8 vCPUs (AMD EPYC).", "single points of a molecule in VASP, in rev-vdW-DF2, optB88-vdW, BEEF-vdW (2 atoms): 206 s on 8 vCPUs (AMD EPYC).", "single points of a molecule in VASP, in r²SCAN+rVV10 (2 atoms): 183 s on 8 vCPUs (AMD EPYC).", "search over packings with the learned potential PET-MAD-S and D3 (104 atoms): 713 s on 32 vCPUs (Intel Xeon).", "rev-vdW-DF2 relaxation in VASP, with the learned potential PET-MAD-S choosing the steps, 9 runs (54 to 104 atoms): 3,481 to 19,296 s each on 32 vCPUs (AMD EPYC, Intel Xeon).", "rev-vdW-DF2 relaxation in VASP, with the learned potential PET-MAD-S choosing the steps, 7 runs (16 to 28 atoms): 1,278 to 7,945 s each on 16 vCPUs (AMD EPYC).", "single points in VASP, in rev-vdW-DF2, optB88-vdW, BEEF-vdW, with spin, 8 runs (16 to 104 atoms): 2,452 to 10,495 s each on 32 vCPUs (AMD EPYC, Intel Xeon).", "single points in VASP, in r²SCAN+rVV10, with spin, 6 runs (16 to 104 atoms): 4,333 to 10,128 s each on 32 vCPUs (AMD EPYC).", "search over packings with the learned potential PET-MAD-S and D3, 2 runs (54 to 58 atoms): 359 to 375 s each on 16 vCPUs (AMD EPYC, Intel Xeon)."]}